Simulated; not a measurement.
{"material": "P-6m2 NbN(10-10) on Imma BaPbO₃(121)", "family": "metals on semiconductors and insulators", "design": {"substrate": "BaPbO3", "film": "NbN P-6m2", "fit": 1}, "method": "One abrupt interface between two stoichiometric slabs in vacuum, at 0 K, with the film strained to the substrate. Indices are on the axes of each space group's standard setting. Each crystal was relaxed beforehand in r²SCAN+rVV10 in VASP. The learned potential PET-MAD ranked its faces and endings, and with D3 chose the arrangement, and but for magnetic metals and some other magnets set the film's thinning and inner displacements and each slab's far face, which DFT holds as they are. r²SCAN+rVV10 in our DFT code (PAW, 480 eV, dipole correction) relaxed up to 6 Å on each side of the interface, and the same atoms of each slab alone, for up to three pairs of endings. The values are those of the pair with the highest work of separation less the cost of its two cuts, which is the potential's less what the bare slabs gain in DFT. Band edges are those of the unstrained bulk crystals in HSE06, plus any spin–orbit shift from r²SCAN in VASP, lined up by the atoms' potentials in each slab's middle, and followed to the interface along any field there.", "check_against_measurements": {"summary": "The barriers were compared with published measurements on 249 pairs, whatever face was measured and with a pair's two barriers related by its measured gap, and were 0.45 eV off for electrons and 0.53 for holes (root mean square), with the largest misses on wide gaps. Their differences between two substrates under one metal beat predicting none, though for electrons only narrowly without the gaps of over 5 eV, but those between two metals on one substrate didn't: they were 0.44 eV off against 0.38, though 70% of those measured at 0.2 eV or more had the right sign. The works were compared with those of 62 pairs, mostly from liquid drops on ceramics or glass and then raised by 28% (the median by which the solid metals' calculated surface energies exceed their liquids' measured surface tensions), and were 0.76 J/m² too high on average, most of all on nitrides, SiC and diamond, and their differences were worse than predicting none (1.04 against 0.54 J/m²). The dipole is unchecked. Where two metals' barriers were calculated to differ by 0.65 eV or more, the measured difference was typically a third of that, so a ranking of metals is the calculation's, and may not hold in real contacts. The 25 electron barriers that were calculated at 0.6 eV or less, with 1.5 eV or more for holes, were 0.5 eV too low on average. About a fifth of the library was added after this comparison: most of its magnets, ordered alloys and semimetals, every crystal of over 24 atoms, and those with Pr, Nd or a noble gas. Eleven electron barriers with those metals, seven of them Cr's, were then 0.77 eV off, or 0.43 without Cr on BN, which was 2.2 eV too low. Three more were stopped unfinished.", "properties": {"electron barrier": {"bar": "missed, with an error in a change of substrate of 0.63 eV, against a bar of 0.40 and 1.31 for predicting no change", "least_change_taken_as_resolved": "0.65 eV"}, "hole barrier": {"bar": "missed, with an error in a change of substrate of 0.80 eV, against a bar of 0.40 and 1.71 for predicting no change", "least_change_taken_as_resolved": "0.8 eV"}}, "failed": {"a barrier's change between two metals on one substrate": "an error of 0.44 eV, against a bar of 0.40 and 0.38 for predicting no change", "work of separation": "an error in a change of 1.04 J/m², against a bar of 0.45 and 0.54 for predicting no change"}}, "warnings": ["Spin–orbit coupling may close or invert BaPbO₃'s gap, which these edges don't allow for, so they may be out by a few tenths of an eV.", "Nothing tests how far the two crystals would react in time, or whether this interface could be grown. Other faces, endings or oxygen contents can give very different values."], "caution": "Some of these results are doubtful; see the notes after them.", "substrate": {"formula": "BaPbO3", "space_group": "Imma", "lattice_lengths_A": [6.028, 8.507, 6.11], "face": "(121)", "cells_in_the_ending": 1, "outer_planes_before_relaxing": "O₂, Ba₂Pb₂O at 1.3 Å, O at 1.5 Å, O₂ at 2.6 Å", "on_the_relaxed_bare_face": "each element's outermost atom lies at a depth of 0.0 Å for O, 1.0 Å for Ba and 1.2 Å for Pb", "hse06_gap_eV": 0.52, "r2scan_rvv10_gap_without_spin_orbit_coupling_eV": 0.3, "spin_orbit_coupling_included": true, "bare_ionisation_energy_eV": 6.96, "bare_electron_affinity_eV": 6.44}, "film": {"formula": "NbN", "space_group": "P-6m2", "lattice_lengths_A": [2.948, 2.948, 2.873], "face": "(10-10)", "cells_in_the_ending": 1, "outer_planes_before_relaxing": "N, Nb at 0.9 Å, N at 2.6 Å", "on_the_relaxed_bare_face": "each element's outermost atom lies at a depth of 0.0 Å for N and 0.6 Å for Nb", "note": "The lattice lengths are the unstrained crystal's, and the bare levels the strained film's.", "bare_work_function_eV": 5.48}, "fit": "6 cells of NbN(10-10) on 1 of BaPbO₃(121), with [1-210] along [1-11], in 51.9 Å² and 140 atoms; the film is strained by +2.6% and −0.5% in the plane and −0.5% along its normal", "values": {"electron_barrier_eV": -1.3, "hole_barrier_eV": 1.82, "work_of_separation_J_per_m2": 1.89, "shortest_distance_across_A": 1.8, "interface_dipole_eV": 0.34}, "standard_errors": {"electron_barrier_eV": 1.3, "hole_barrier_eV": 1.3, "interface_dipole_eV": 1.3}, "definitions": {"electron_barrier_eV": "The substrate's conduction edge less the Fermi level.", "hole_barrier_eV": "The Fermi level less the substrate's valence edge.", "work_of_separation_J_per_m2": "The energy to part the interface into two relaxed slabs, with the film still strained.", "shortest_distance_across_A": "The shortest distance between an atom of the substrate and one of the film.", "interface_dipole_eV": "How far joining raises the film's levels against the substrate's, from where a common vacuum level puts them.", "standard_errors": "Rough allowances for tied endings, a field in a slab, charge in r²SCAN's bands or a semimetal's gap on the k-mesh. They aren't statistical, and leave out the method's own error."}, "search": ["the learned potential PET-MAD, with D3's dispersion, relaxed 32 placings, and has a work of separation of 2.15 J/m² for this one", "BaPbO₃ ends, before relaxing and in one cell of its face, in O₂, Ba₂Pb₂O at 1.3 Å, O at 1.5 Å, O₂ at 2.6 Å", "NbN ends, before relaxing and in one cell of its face, in N, Nb at 0.9 Å, N at 2.6 Å"], "other_endings": [], "bonding": "shortest distance across 1.80 Å (Nb–O, the film's atom first); contacts within 1.17 times their covalent radii and 0.7 Å of both atoms' shortest: Nb–O 3.9 per nm² at 1.80 Å", "structure": {"cell_A": [[6.042, 0.0, 0.0], [-0.082, 8.583, 0.0], [0.0, 0.0, 50.4]], "symbols": "O O O Ba Pb Pb Ba O O O O O O Ba Pb Pb Ba O O O O O O Ba Pb Pb Ba O O O O O O Ba Pb Pb Ba O O O O O O Ba Pb Pb Ba O O O O O O Ba Pb Pb Ba O O O O O O Ba Pb Pb Ba O O O O O O Ba Pb Pb Ba O O O Nb N Nb N Nb N Nb N Nb N Nb N Nb N Nb N Nb N Nb N Nb N Nb N Nb N Nb N Nb N Nb N Nb N Nb N Nb N Nb N Nb N Nb N Nb N Nb N Nb N Nb N Nb N Nb N Nb N Nb N", "substrate_atoms": 80, "positions_from_the_learned_potential_A": [[1.25, 8.46, 6.79], [4.99, 4.11, 6.76], [2.89, 6.21, 7.87], [0.14, 6.2, 7.79], [2.94, 8.37, 7.94], [3.32, 4.1, 7.94], [0.11, 1.93, 7.84], [3.38, 1.92, 8.09], [1.44, 4.02, 8.99], [4.81, 8.17, 9.01], [4.43, 4.34, 9.75], [1.86, 8.43, 9.78], [5.97, 1.97, 10.63], [3.18, 1.96, 10.92], [0.14, 4.11, 10.9], [0.06, 8.41, 10.89], [3.11, 6.28, 10.94], [0.31, 6.26, 11.04], [4.38, 8.42, 12.2], [1.82, 3.85, 12.22], [1.45, 0.13, 12.62], [4.86, 4.14, 12.64], [2.88, 6.29, 13.71], [0.09, 6.27, 13.92], [3.07, 8.44, 13.93], [3.11, 4.15, 13.93], [0.1, 2.02, 13.94], [3.35, 2.0, 14.15], [1.37, 4.16, 15.22], [4.78, 8.17, 15.24], [4.41, 4.45, 15.64], [1.77, 8.46, 15.66], [5.91, 2.03, 16.73], [3.12, 2.01, 16.94], [0.07, 4.18, 16.95], [0.03, 8.47, 16.95], [3.05, 6.34, 16.96], [0.26, 6.32, 17.17], [4.32, 8.48, 18.24], [1.77, 3.9, 18.26], [1.4, 0.19, 18.66], [4.8, 4.19, 18.68], [2.82, 6.35, 19.75], [0.03, 6.33, 19.96], [3.02, 8.5, 19.97], [3.06, 4.21, 19.97], [0.05, 2.08, 19.98], [3.3, 2.06, 20.19], [1.32, 4.22, 21.26], [4.72, 8.22, 21.28], [4.35, 4.51, 21.68], [1.71, 8.51, 21.7], [5.86, 2.09, 22.77], [3.07, 2.07, 22.98], [0.01, 4.23, 22.99], [-0.03, 8.53, 22.99], [3.0, 6.4, 23.01], [0.21, 6.38, 23.21], [4.27, 8.54, 24.28], [1.72, 3.96, 24.3], [1.35, 0.24, 24.7], [4.75, 4.25, 24.72], [2.73, 6.4, 25.86], [-0.03, 6.46, 25.95], [2.98, 8.55, 26.01], [2.99, 4.28, 25.98], [-0.01, 2.11, 25.93], [3.27, 2.13, 26.22], [1.23, 4.2, 27.29], [4.56, 8.2, 27.53], [4.04, 4.6, 27.9], [1.63, 8.57, 27.72], [5.55, 2.23, 28.7], [2.93, 2.14, 28.81], [5.91, 4.25, 28.91], [-0.08, 8.58, 29.2], [2.88, 6.58, 29.02], [0.17, 6.19, 29.46], [3.8, 0.24, 30.58], [1.25, 3.39, 30.61], [3.96, 6.12, 43.64], [2.44, 7.55, 42.84], [2.45, 6.12, 41.15], [0.93, 7.55, 40.3], [3.96, 6.12, 38.6], [2.44, 7.55, 37.76], [2.46, 6.12, 36.06], [0.92, 7.57, 35.2], [0.94, 6.1, 33.52], [2.42, 7.53, 32.81], [0.94, 6.12, 43.64], [5.46, 7.55, 42.84], [5.47, 6.12, 41.15], [3.95, 7.55, 40.3], [0.94, 6.12, 38.6], [5.47, 7.55, 37.76], [5.48, 6.12, 36.06], [3.95, 7.47, 35.29], [3.97, 6.13, 33.53], [5.44, 7.56, 32.81], [4.02, 0.4, 43.64], [2.49, 1.82, 42.84], [2.51, 0.39, 41.15], [0.98, 1.83, 40.3], [4.02, 0.39, 38.6], [2.5, 1.82, 37.76], [2.52, 0.4, 36.04], [0.99, 1.75, 35.27], [0.97, 0.47, 33.51], [2.5, 1.82, 32.79], [1.0, 0.4, 43.64], [5.52, 1.82, 42.84], [5.53, 0.39, 41.15], [4.0, 1.83, 40.3], [1.0, 0.39, 38.6], [5.52, 1.82, 37.76], [5.52, 0.39, 36.04], [4.01, 1.9, 35.28], [3.97, 0.29, 32.36], [5.52, 1.82, 32.75], [3.99, 3.26, 43.64], [2.47, 4.69, 42.84], [2.48, 3.26, 41.15], [0.96, 4.69, 40.3], [3.99, 3.26, 38.6], [2.47, 4.69, 37.76], [2.47, 3.25, 36.04], [0.96, 4.76, 35.29], [1.03, 3.35, 32.39], [2.49, 4.7, 32.84], [0.97, 3.26, 43.64], [5.49, 4.69, 42.84], [5.5, 3.26, 41.15], [3.98, 4.69, 40.3], [0.97, 3.26, 38.6], [5.49, 4.69, 37.76], [5.52, 3.25, 36.04], [3.99, 4.65, 35.21], [4.03, 3.17, 33.52], [5.51, 4.67, 32.8]], "relaxed_positions_A": [[1.25, 8.46, 6.79], [4.99, 4.11, 6.76], [2.89, 6.21, 7.87], [0.14, 6.2, 7.79], [2.94, 8.37, 7.94], [3.32, 4.1, 7.94], [0.11, 1.93, 7.84], [3.38, 1.92, 8.09], [1.44, 4.02, 8.99], [4.81, 8.17, 9.01], [4.43, 4.34, 9.75], [1.86, 8.43, 9.78], [5.97, 1.97, 10.63], [3.18, 1.96, 10.92], [0.14, 4.11, 10.9], [0.06, 8.41, 10.89], [3.11, 6.28, 10.94], [0.31, 6.26, 11.04], [4.38, 8.42, 12.2], [1.82, 3.85, 12.22], [1.45, 0.13, 12.62], [4.86, 4.14, 12.64], [2.88, 6.29, 13.71], [0.09, 6.27, 13.92], [3.07, 8.44, 13.93], [3.11, 4.15, 13.93], [0.1, 2.02, 13.94], [3.35, 2.0, 14.15], [1.37, 4.16, 15.22], [4.78, 8.17, 15.24], [4.41, 4.45, 15.64], [1.77, 8.46, 15.66], [5.91, 2.03, 16.73], [3.12, 2.01, 16.94], [0.07, 4.18, 16.95], [0.03, 8.47, 16.95], [3.05, 6.34, 16.96], [0.26, 6.32, 17.17], [4.32, 8.48, 18.24], [1.77, 3.9, 18.26], [1.4, 0.19, 18.66], [4.8, 4.19, 18.68], [2.82, 6.35, 19.75], [0.03, 6.33, 19.96], [3.02, 8.5, 19.97], [3.06, 4.21, 19.97], [0.05, 2.08, 19.98], [3.3, 2.06, 20.19], [1.32, 4.22, 21.26], [4.72, 8.22, 21.28], [4.35, 4.51, 21.68], [1.71, 8.51, 21.7], [5.86, 2.09, 22.77], [3.07, 2.07, 22.98], [0.01, 4.23, 22.99], [-0.03, 8.53, 22.99], [3.0, 6.4, 23.01], [0.21, 6.38, 23.21], [4.27, 8.54, 24.28], [1.72, 3.96, 24.3], [1.35, 0.24, 24.7], [4.75, 4.25, 24.72], [2.75, 6.4, 25.9], [-0.03, 6.47, 25.95], [2.98, 8.56, 26.0], [3.0, 4.27, 25.97], [-0.02, 2.11, 25.93], [3.25, 2.13, 26.21], [1.23, 4.22, 27.29], [4.56, 8.23, 27.52], [4.03, 4.55, 27.89], [1.62, 8.57, 27.7], [5.56, 2.22, 28.71], [2.92, 2.13, 28.83], [5.91, 4.25, 28.89], [-0.09, 8.59, 29.19], [2.87, 6.57, 28.97], [0.11, 6.21, 29.39], [3.82, 0.19, 30.54], [1.27, 3.47, 30.57], [3.97, 6.12, 43.61], [2.45, 7.54, 42.81], [2.46, 6.11, 41.12], [0.93, 7.54, 40.27], [3.97, 6.11, 38.57], [2.45, 7.54, 37.73], [2.46, 6.11, 36.06], [0.93, 7.57, 35.18], [0.95, 6.09, 33.51], [2.42, 7.52, 32.82], [0.95, 6.12, 43.61], [5.47, 7.54, 42.81], [5.48, 6.11, 41.12], [3.96, 7.54, 40.27], [0.95, 6.11, 38.57], [5.47, 7.54, 37.73], [5.49, 6.11, 36.06], [3.96, 7.45, 35.29], [3.98, 6.13, 33.53], [5.45, 7.55, 32.81], [4.02, 0.39, 43.61], [2.5, 1.82, 42.81], [2.51, 0.39, 41.12], [0.99, 1.82, 40.27], [4.03, 0.39, 38.57], [2.51, 1.82, 37.73], [2.53, 0.39, 36.02], [1.0, 1.71, 35.25], [0.97, 0.43, 33.45], [2.51, 1.82, 32.72], [1.0, 0.39, 43.61], [5.52, 1.82, 42.81], [5.54, 0.39, 41.12], [4.01, 1.82, 40.27], [1.01, 0.39, 38.57], [5.53, 1.82, 37.73], [5.52, 0.39, 36.02], [4.01, 1.93, 35.26], [3.97, 0.3, 32.33], [5.53, 1.82, 32.69], [4.0, 3.26, 43.61], [2.47, 4.68, 42.81], [2.49, 3.25, 41.12], [0.96, 4.68, 40.27], [4.0, 3.25, 38.57], [2.48, 4.68, 37.73], [2.48, 3.25, 36.02], [0.96, 4.77, 35.28], [1.04, 3.33, 32.35], [2.52, 4.7, 32.85], [0.98, 3.26, 43.61], [5.49, 4.68, 42.81], [5.51, 3.25, 41.12], [3.98, 4.68, 40.27], [0.98, 3.25, 38.57], [5.5, 4.68, 37.73], [5.53, 3.25, 36.02], [4.0, 4.65, 35.19], [4.04, 3.21, 33.46], [5.51, 4.67, 32.8]], "largest_force_eV_per_A": 0.047}, "notes_on_the_results": {"known_limit": "Against measurements of liquid metals on crystals with a gap, this method's works of separation did worse than predicting no change. They are those of ideal, clean faces, and can be many times the measured ones, above all on diamond, SiC and nitrides. Our DFT code often warns that a k-mesh, which is shifted off Γ, lacks the crystal's symmetry. For 107 bulk crystals with that warning, the HSE06 gaps were within 0.1 eV of VASP's. Its effect on the slabs is untested. ", "warnings": ["The Fermi level has reached r²SCAN's own conduction band, whose carriers hold it back, so the barriers are less sure. The edges are read just behind the relaxed atoms.", "A negative barrier's size isn't reliable, since the edges were corrected after the charge had settled, and the k-mesh misses the band's extremum. It means that there is little or no barrier, and that the other is about the gap."]}, "run_times": ["structure search with the learned potential PET-MAD and D3 (140 atoms): 283 s on 16 vCPUs (AMD EPYC).", "r²SCAN+rVV10 potentials and edges of a bulk crystal in our DFT code (10 atoms): 17 s on 16 vCPUs (AMD EPYC).", "HSE06 band edges of a bulk crystal in our DFT code (10 atoms): 14 s on 16 vCPUs (Intel Xeon).", "r²SCAN+rVV10 relaxation of a slab in our DFT code, 3 runs (60 to 140 atoms): 85 to 495 s each on 16 vCPUs (AMD EPYC, Intel Xeon).", "r²SCAN+rVV10 single point of a slab in our DFT code, 3 runs (60 to 140 atoms): 54 to 273 s each on 16 vCPUs (AMD EPYC, Intel Xeon)."]}